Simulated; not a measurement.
{"series": "Ir clusters on Pt(111)", "what_changes": "the number of atoms", "about": "These values are gathered from the members' own records, and the series may have further members that aren't given here. A pair of members is compared in the methods that have both. The methods disagree on it if two put it in opposite orders, each by more than any stated margin, and it's otherwise too close to tell if one is within that margin. Signs are counted likewise. A percentage is null where the mean size is within the margin. Agreement between methods doesn't show that they're right.", "quantities": [{"quantity": "heaped less flat, for the whole cluster (positive if flat is lower), in eV", "methods_and_checks": ["Slab DFT in our DFT code, on the lowest flat and heaped clusters that a search with learned potentials and DFT found. Each semilocal method relaxed those, and any hybrid's or VASP's values are single points. A positive binding is a gain. One that breaks or much stretches a bond of the slab counts as reacted, and is used only where no other was found, or where most clusters react. A cluster is heaped if an atom sits on top of others, or stands over 1.2 Å above one and clearly further from the slab, so an upright one counts. Any other is called flat, and can be tilted, puckered or even three-dimensional. Either may be a saddle. This method missed our own marks against measurements. In r²SCAN+rVV10, dimers' binding on metals had a median error of 47% (0.09 eV; always guessing the measured median gives 34%), too strong in 6 of 14, with the right sign in 10 of 11 changes over 0.1 eV. Lone atoms' binding, nearly all on metals, had a median error of 26% (0.53 eV; always guessing the measured median gives 15%), too strong in 21 of 26, with the right sign in 48 of 62 changes over 0.1 eV. Whether the flat cluster of six is the lower gave the observed wetting in 50 of 59 pairs, and wrongly said 'wets' in 9 and 'does not wet' in 0, while guessing that metals alone are wetted gets 50. No nitride, silica or passivated face was among these. The search can miss a form's lowest cluster, and the slab, its mesh or a sheet's cell can be too small. A search of twice the effort from another seed, on 25 random pairs whose surface mostly stays intact, ended over 0.1 eV lower for 8 of 129 structures and as much higher for 1 (by at most 1.2 eV, or 11% of that one's binding against free atoms). It found 6 forms that the first hadn't, and missed 3. With a denser mesh (and a metal one layer thicker) or a wider sheet, the binding per atom of 12 clusters of four against free atoms moved by at most 0.09 eV (2%). Heaped less flat moved by at most 0.11 eV (10% of its mean size), but for one case whose new search missed the lowest heap, by 2.0 eV."], "members": [{"member": "2 atoms", "note": "Its own record lists doubts.", "r²SCAN+rVV10": 2.14, "RPBE": 1.54, "PBEsol": 2.12}, {"member": "3 atoms", "note": "Its own record lists doubts.", "r²SCAN+rVV10": 1.12, "RPBE": 0.79, "PBEsol": 1.12}, {"member": "4 atoms", "note": "Its own record lists doubts.", "r²SCAN+rVV10": 0.59, "RPBE": 0.19, "PBEsol": 0.39}, {"member": "5 atoms", "note": "Its own record lists doubts.", "r²SCAN+rVV10": 0.43, "RPBE": 0.14, "PBEsol": 0.3}, {"member": "6 atoms", "note": "Its own record lists doubts.", "r²SCAN+rVV10": 0.59, "RPBE": 0.61, "PBEsol": 0.73}], "agreement": {"margin": 0.05, "all methods": {"on_each_member's_sign": {"agree": 5, "disagree": 0}, "on_each_pair's_order": {"agree": 8, "disagree": 0, "too_close_to_tell": 2}}, "RPBE against r²SCAN+rVV10": {"on_each_member's_sign": {"agree": 5, "disagree": 0}, "on_each_pair's_order": {"agree": 8, "disagree": 0, "too_close_to_tell": 2}, "mean_difference": -0.32, "mean_absolute_difference_as_percent_of_the_mean_size": 33.7, "mean_absolute_difference_in_changes_between_members_as_percent_of_their_mean_size": 34.2}, "PBEsol against r²SCAN+rVV10": {"on_each_member's_sign": {"agree": 5, "disagree": 0}, "on_each_pair's_order": {"agree": 9, "disagree": 0, "too_close_to_tell": 1}, "mean_difference": -0.042, "mean_absolute_difference_as_percent_of_the_mean_size": 10.1, "mean_absolute_difference_in_changes_between_members_as_percent_of_their_mean_size": 20.5}}}, {"quantity": "binding of the last atom, against a lone adatom, in eV", "methods_and_checks": ["Slab DFT in our DFT code, on the lowest flat and heaped clusters that a search with learned potentials and DFT found. Each semilocal method relaxed those, and any hybrid's or VASP's values are single points. A positive binding is a gain. One that breaks or much stretches a bond of the slab counts as reacted, and is used only where no other was found, or where most clusters react. A cluster is heaped if an atom sits on top of others, or stands over 1.2 Å above one and clearly further from the slab, so an upright one counts. Any other is called flat, and can be tilted, puckered or even three-dimensional. Either may be a saddle. This method missed our own marks against measurements. In r²SCAN+rVV10, dimers' binding on metals had a median error of 47% (0.09 eV; always guessing the measured median gives 34%), too strong in 6 of 14, with the right sign in 10 of 11 changes over 0.1 eV. Lone atoms' binding, nearly all on metals, had a median error of 26% (0.53 eV; always guessing the measured median gives 15%), too strong in 21 of 26, with the right sign in 48 of 62 changes over 0.1 eV. Whether the flat cluster of six is the lower gave the observed wetting in 50 of 59 pairs, and wrongly said 'wets' in 9 and 'does not wet' in 0, while guessing that metals alone are wetted gets 50. No nitride, silica or passivated face was among these. The search can miss a form's lowest cluster, and the slab, its mesh or a sheet's cell can be too small. A search of twice the effort from another seed, on 25 random pairs whose surface mostly stays intact, ended over 0.1 eV lower for 8 of 129 structures and as much higher for 1 (by at most 1.2 eV, or 11% of that one's binding against free atoms). It found 6 forms that the first hadn't, and missed 3. With a denser mesh (and a metal one layer thicker) or a wider sheet, the binding per atom of 12 clusters of four against free atoms moved by at most 0.09 eV (2%). Heaped less flat moved by at most 0.11 eV (10% of its mean size), but for one case whose new search missed the lowest heap, by 2.0 eV."], "members": [{"member": "2 atoms", "note": "Its own record lists doubts.", "r²SCAN+rVV10": 0.98, "RPBE": 0.88, "PBEsol": 1.21}, {"member": "3 atoms", "note": "Its own record lists doubts.", "r²SCAN+rVV10": 1.2, "RPBE": 1.17, "PBEsol": 1.5}, {"member": "4 atoms", "note": "Its own record lists doubts.", "r²SCAN+rVV10": 1.41, "RPBE": 1.06, "PBEsol": 1.56}, {"member": "5 atoms", "note": "Its own record lists doubts.", "r²SCAN+rVV10": 1.52, "RPBE": 1.31, "PBEsol": 1.72}, {"member": "6 atoms", "note": "Its own record lists doubts.", "r²SCAN+rVV10": 1.72, "RPBE": 1.65, "PBEsol": 2.1}], "agreement": {"margin": 0.05, "all methods": {"on_each_member's_sign": {"agree": 5, "disagree": 0}, "on_each_pair's_order": {"agree": 9, "disagree": 1}}, "RPBE against r²SCAN+rVV10": {"on_each_member's_sign": {"agree": 5, "disagree": 0}, "on_each_pair's_order": {"agree": 9, "disagree": 1}, "mean_difference": -0.152, "mean_absolute_difference_as_percent_of_the_mean_size": 11.1, "mean_absolute_difference_in_changes_between_members_as_percent_of_their_mean_size": 43.3}, "PBEsol against r²SCAN+rVV10": {"on_each_member's_sign": {"agree": 5, "disagree": 0}, "on_each_pair's_order": {"agree": 10, "disagree": 0}, "mean_difference": 0.252, "mean_absolute_difference_as_percent_of_the_mean_size": 18.4, "mean_absolute_difference_in_changes_between_members_as_percent_of_their_mean_size": 31.1}}}, {"quantity": "energy per atom over the bulk metal, in eV", "methods_and_checks": ["Slab DFT in our DFT code, on the lowest flat and heaped clusters that a search with learned potentials and DFT found. Each semilocal method relaxed those, and any hybrid's or VASP's values are single points. A positive binding is a gain. One that breaks or much stretches a bond of the slab counts as reacted, and is used only where no other was found, or where most clusters react. A cluster is heaped if an atom sits on top of others, or stands over 1.2 Å above one and clearly further from the slab, so an upright one counts. Any other is called flat, and can be tilted, puckered or even three-dimensional. Either may be a saddle. This method missed our own marks against measurements. In r²SCAN+rVV10, dimers' binding on metals had a median error of 47% (0.09 eV; always guessing the measured median gives 34%), too strong in 6 of 14, with the right sign in 10 of 11 changes over 0.1 eV. Lone atoms' binding, nearly all on metals, had a median error of 26% (0.53 eV; always guessing the measured median gives 15%), too strong in 21 of 26, with the right sign in 48 of 62 changes over 0.1 eV. Whether the flat cluster of six is the lower gave the observed wetting in 50 of 59 pairs, and wrongly said 'wets' in 9 and 'does not wet' in 0, while guessing that metals alone are wetted gets 50. No nitride, silica or passivated face was among these. The search can miss a form's lowest cluster, and the slab, its mesh or a sheet's cell can be too small. A search of twice the effort from another seed, on 25 random pairs whose surface mostly stays intact, ended over 0.1 eV lower for 8 of 129 structures and as much higher for 1 (by at most 1.2 eV, or 11% of that one's binding against free atoms). It found 6 forms that the first hadn't, and missed 3. With a denser mesh (and a metal one layer thicker) or a wider sheet, the binding per atom of 12 clusters of four against free atoms moved by at most 0.09 eV (2%). Heaped less flat moved by at most 0.11 eV (10% of its mean size), but for one case whose new search missed the lowest heap, by 2.0 eV."], "members": [{"member": "2 atoms", "note": "Its own record lists doubts.", "r²SCAN+rVV10": 2.05, "RPBE": 1.78, "PBEsol": 2.19}, {"member": "3 atoms", "note": "Its own record lists doubts.", "r²SCAN+rVV10": 1.81, "RPBE": 1.54, "PBEsol": 1.89}, {"member": "4 atoms", "note": "Its own record lists doubts.", "r²SCAN+rVV10": 1.64, "RPBE": 1.44, "PBEsol": 1.73}, {"member": "5 atoms", "note": "Its own record lists doubts.", "r²SCAN+rVV10": 1.52, "RPBE": 1.34, "PBEsol": 1.6}, {"member": "6 atoms", "note": "Its own record lists doubts.", "r²SCAN+rVV10": 1.4, "RPBE": 1.21, "PBEsol": 1.45}], "agreement": {"margin": 0.04, "all methods": {"on_each_member's_sign": {"agree": 5, "disagree": 0}, "on_each_pair's_order": {"agree": 10, "disagree": 0}}, "RPBE against r²SCAN+rVV10": {"on_each_member's_sign": {"agree": 5, "disagree": 0}, "on_each_pair's_order": {"agree": 10, "disagree": 0}, "mean_difference": -0.222, "mean_absolute_difference_as_percent_of_the_mean_size": 13.2, "mean_absolute_difference_in_changes_between_members_as_percent_of_their_mean_size": 16.4}, "PBEsol against r²SCAN+rVV10": {"on_each_member's_sign": {"agree": 5, "disagree": 0}, "on_each_pair's_order": {"agree": 10, "disagree": 0}, "mean_difference": 0.088, "mean_absolute_difference_as_percent_of_the_mean_size": 5.2, "mean_absolute_difference_in_changes_between_members_as_percent_of_their_mean_size": 11.9}}}]}